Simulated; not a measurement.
{"material": "amorphous Si₆₃La₃₇ oxynitride with 15% N", "family": "silicate, aluminate and oxynitride glasses", "design": {"Al": 0, "Mg": 0, "Sr": 0, "La": 37, "Y": 0, "Sc": 0, "Ta": 0, "Ti": 0, "nitrogen": 15}, "nominal_atomic_percent": {"Si": 23.43, "La": 13.76, "O": 53.38, "N": 9.42}, "method": "One small cell of this glass, which a learned potential quenched from the melt. r²SCAN in the DFT code relaxed the atoms without spin, in a cell whose volume the potential had set, and HSE06 was run on the result. A gap lies between a cell's highest filled and lowest empty levels at Γ, so tail and defect states count. The formation energy is from the elements' crystals and O₂ and N₂ molecules, with no correction. The quench is many orders of magnitude faster than any real melt's, and the glass has no hydrogen or pores, so a deposited film may be denser or lighter. This composition may crystallise, unmix or lose nitrogen when it is really melted.", "check_against_measurements": "None of these values has been checked against measurements.", "atoms_in_the_cell": {"La": 11, "N": 7, "O": 42, "Si": 18}, "shows_crystalline_order": false, "formation_energy_ev_per_atom": -2.948, "r2scan_gap_ev": 3.535, "hse06_gap_ev": 4.547, "relaxation": {"converged": true, "steps": 12, "energy_change_ev": -0.154, "largest_force_left_ev_per_angstrom": 0.036}, "structure_from_the_learned_potential": {"cubic_cell_side_angstrom": 10.401, "positions_angstrom": {"La": [[1.094, 6.019, 0.048], [1.996, 0.681, 6.256], [7.695, 6.853, 8.447], [9.503, 2.862, 6.284], [2.595, 4.28, 4.938], [2.286, 9.595, 2.034], [5.671, 2.451, 4.655], [6.663, 10.297, 0.635], [7.279, 9.987, 6.694], [10.001, 7.481, 4.83], [10.155, 2.189, 10.029]], "N": [[1.59, 8.279, 6.113], [6.258, 2.872, 2.291], [3.643, 4.443, 7.539], [3.286, 9.552, 4.381], [8.277, 8.51, 1.281], [10.316, 10.14, 2.498], [10.098, 0.992, 7.761]], "O": [[5.534, 5.733, 9.24], [1.416, 3.199, 6.815], [1.476, 3.857, 9.38], [8.245, 1.641, 0.924], [6.204, 5.901, 4.616], [4.842, 10.263, 2.309], [3.824, 3.443, 3.098], [9.047, 6.203, 2.629], [0.174, 1.29, 4.757], [8.444, 3.213, 8.58], [1.213, 6.672, 8.293], [7.703, 3.867, 4.999], [0.117, 4.809, 4.4], [9.03, 8.756, 7.905], [1.741, 7.456, 3.619], [4.211, 7.445, 0.281], [4.228, 2.238, 0.576], [3.845, 6.907, 5.206], [8.977, 3.622, 2.373], [2.965, 1.864, 8.574], [5.772, 3.169, 8.746], [5.788, 0.167, 4.875], [8.922, 9.604, 4.846], [7.082, 1.975, 6.699], [6.186, 7.892, 6.361], [6.348, 5.029, 7.035], [6.645, 6.399, 1.128], [6.994, 0.833, 8.929], [4.504, 4.832, 1.049], [8.993, 6.208, 10.367], [1.897, 0.998, 0.478], [3.474, 8.19, 8.194], [3.481, 2.218, 5.464], [8.222, 1.393, 3.526], [6.014, 8.591, 9.175], [9.731, 10.106, 10.114], [0.701, 8.235, 0.883], [1.235, 9.34, 8.479], [5.59, 8.223, 3.768], [8.487, 6.16, 6.187], [0.821, 4.702, 1.864], [4.019, 10.127, 9.977]], "Si": [[10.079, 9.893, 8.486], [2.421, 3.448, 8.112], [5.178, 4.545, 8.11], [9.974, 4.79, 2.859], [5.458, 7.272, 5.071], [9.535, 0.383, 3.849], [2.66, 8.047, 4.834], [4.889, 9.714, 3.833], [7.862, 2.454, 2.272], [4.427, 8.581, 9.432], [5.226, 6.106, 0.414], [4.726, 3.324, 1.746], [7.254, 5.237, 5.661], [1.878, 8.012, 7.746], [7.099, 2.328, 8.315], [3.27, 1.264, 10.092], [9.8, 9.223, 1.153], [8.237, 6.837, 1.283]]}}, "structure_relaxed_by_dft": {"cubic_cell_side_angstrom": 10.401, "positions_angstrom": {"La": [[1.396, 6.041, 0.094], [1.992, 0.686, 6.289], [7.875, 6.784, 8.459], [9.494, 2.864, 6.269], [2.568, 4.265, 4.891], [2.268, 9.667, 2.103], [5.675, 2.483, 4.676], [6.613, 10.265, 0.646], [7.19, 9.964, 6.766], [9.967, 7.548, 4.676], [10.136, 2.232, 10.057]], "N": [[1.55, 8.155, 6.095], [6.283, 2.889, 2.305], [3.643, 4.503, 7.593], [3.276, 9.545, 4.435], [8.312, 8.46, 1.231], [10.272, 10.076, 2.546], [10.072, 1.033, 7.793]], "O": [[5.631, 5.752, 9.228], [1.428, 3.225, 6.829], [1.506, 3.859, 9.398], [8.219, 1.561, 0.958], [6.189, 5.896, 4.594], [4.811, 10.297, 2.346], [3.849, 3.436, 3.063], [9.029, 6.156, 2.651], [0.215, 1.276, 4.75], [8.436, 3.248, 8.577], [0.989, 6.711, 8.359], [7.725, 3.901, 5.001], [0.121, 4.753, 4.369], [8.981, 8.801, 7.991], [1.719, 7.524, 3.563], [4.23, 7.41, 0.276], [4.279, 2.204, 0.562], [3.819, 6.865, 5.118], [9.044, 3.559, 2.302], [3.002, 1.876, 8.562], [5.777, 3.184, 8.716], [5.768, 0.199, 4.898], [8.906, 9.653, 4.913], [7.107, 1.967, 6.701], [6.099, 7.891, 6.345], [6.368, 5.026, 7.01], [6.664, 6.384, 1.149], [6.98, 0.863, 8.961], [4.515, 4.813, 0.993], [9.039, 6.108, 10.392], [1.899, 1.062, 0.478], [3.362, 8.075, 8.261], [3.454, 2.246, 5.43], [8.23, 1.425, 3.573], [5.968, 8.627, 9.136], [9.78, 10.142, 10.151], [0.754, 8.237, 0.886], [1.207, 9.372, 8.402], [5.581, 8.252, 3.752], [8.489, 6.201, 6.155], [0.836, 4.754, 1.836], [3.965, 10.098, 9.967]], "Si": [[10.061, 9.937, 8.515], [2.436, 3.465, 8.124], [5.207, 4.575, 8.103], [9.989, 4.76, 2.83], [5.429, 7.267, 5.03], [9.525, 0.39, 3.883], [2.635, 8.021, 4.821], [4.873, 9.734, 3.861], [7.877, 2.431, 2.276], [4.386, 8.556, 9.41], [5.278, 6.09, 0.391], [4.76, 3.31, 1.727], [7.261, 5.269, 5.64], [1.758, 7.964, 7.749], [7.107, 2.339, 8.312], [3.269, 1.271, 10.082], [9.834, 9.194, 1.146], [8.277, 6.786, 1.271]]}}, "run_times": ["a learned potential's quench at 7 K/ps in LAMMPS, 4 melts to a run, 4 runs (398 to 403 atoms): 3,577 to 3,659 s each on 4 vCPUs (AMD EPYC).", "a learned potential's quench of 6 small cells in LAMMPS (78 atoms): 197 s on 4 vCPUs (AMD EPYC).", "r²SCAN relaxation, 6 runs (78 atoms): 40 to 84 s each on 16 vCPUs (Intel Xeon).", "r²SCAN single point, 6 runs (78 atoms): 7 to 11 s each on 16 vCPUs (Intel Xeon).", "HSE06 single point, 6 runs (78 atoms): 16 to 42 s each on 16 vCPUs (AMD EPYC, Intel Xeon)."]}